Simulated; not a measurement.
{"formula": "Cs2PbBi", "space_group": "Pbcm", "property": "plasma frequency and Fermi velocity", "method": {"name": "r²SCAN+rVV10", "program": "The DFT code and BoltzTraP2 26.3.1", "known_error": "In our tests on 28 metals, its plasma frequencies missed the measured ones by 13% in the median and were mostly too high, most of all in the magnets Fe and FeSn, at 1.7 and 2.6 times the measured."}, "caution": "Some of these results are doubtful; see the notes after them.", "structure": {"cell": {"a": 7.405, "b": 14.414, "c": 6.749}, "sites": [["Cs", "4d", 0.1048, 0.1595, 0.25], ["Cs", "4d", 0.332, 0.4844, 0.25], ["Pb", "4c", 0.5959, 0.25, 0], ["Bi", "4d", 0.1718, 0.8858, 0.25]], "relaxed_in": "r²SCAN+rVV10", "starting_structure": "a guess, made by putting other elements into another crystal's structure, and relaxing or resizing it with learned potentials"}, "values": {"plasma_frequency_eV": null, "rms_fermi_velocity_1e5_m_per_s": null, "resistivity_times_mean_free_path_1e-16_ohm_m2": null}, "ground_state": {"method": "r²SCAN+rVV10", "program": "dft", "energy_above_hull_meV_per_atom": 0, "magnetic_order": "none"}, "notes_on_the_results": {"notes": ["The sums over the Fermi surface are at 300 K, without spin–orbit coupling. The plasma frequency is Drude's, unscreened. All electrons are taken to have one mean free path λ, which isn't calculated. Correlations that make electrons heavier are left out. The figures below failed a check, so they are only a guide, and aren't given as values.", "The plasma frequency is 3.34 eV along c, 0.53 along b and 0.44 along a, with a root mean square of 1.97. The root-mean-square velocity is 6.48 × 10⁵ m/s. On their own k-mesh, these sums have 0.16 states per eV and atom at the Fermi level.", "The resistivity times λ is 38.3 × 10⁻¹⁶ Ω m² along c, 478 along b and 627 along a, with a harmonic mean of 101.", "These figures fail our check of the slopes at some points, where the interpolated ones are about 11% too shallow.", "The remaining notes are on the crystal's structure and ground state.", "The ground state's bands, in r²SCAN+rVV10, touch or overlap only slightly, and that functional can close a real gap.", "Spin–orbit coupling takes the ground state's density of states at the Fermi level from 0.15 to 0.10 per eV per atom."]}, "run_times": {"this_property": ["r²SCAN+rVV10 single point with band energies, 26 runs (16 atoms, 64 k-points): from 20 s (bands at 30 k-points) to 6.2 min (bands at 1,759 k-points) on 16 vCPUs, summing to 80 min.", "BoltzTraP2, band interpolation and Boltzmann transport, 6 runs (16 atoms, 8 bands): from 3 s (30 irreducible k-points) to 46 s (2,541 irreducible k-points) on 4 vCPUs (AMD EPYC), summing to 66 s.", "BoltzTraP2, band interpolation and Boltzmann transport, 2 runs (16 atoms, 8 bands): 4.2 min (6,840 irreducible k-points) and 12 min (14,076 irreducible k-points) on 32 vCPUs.", "Together these used 30 vCPU-hours."]}}